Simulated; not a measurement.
{"formula": "La7Fe4C9", "space_group": "C2/m", "property": "plasma frequency and Fermi velocity", "method": {"name": "r²SCAN", "program": "The DFT code and BoltzTraP2 26.3.1", "known_error": "In our tests on 28 metals, its plasma frequencies missed the measured ones by 13% in the median and were mostly too high, most of all in the magnets Fe and FeSn, at 1.7 and 2.6 times the measured."}, "notes": ["BoltzTraP2 interpolated the bands from 448 irreducible k-points. The sums over the Fermi surface are at 300 K, without spin–orbit coupling. The plasma frequency is Drude's, unscreened. All electrons are taken to have one mean free path λ, which isn't calculated. Correlations that make electrons heavier are left out.", "These are the figures of the magnetic order that is given, and can change much with that order.", "The remaining notes are on the crystal's structure and ground state.", "r²SCAN can give a metal moments that are too large, or that the real one lacks, and can choose the wrong order."], "caution": "Some of these results are doubtful; see the notes after them.", "values": {"plasma_frequency_eV": 1.32, "rms_fermi_velocity_1e5_m_per_s": 2.24, "resistivity_times_mean_free_path_1e-16_ohm_m2": 68.1, "lowest_plasma_frequency_eV": 0.83, "highest_plasma_frequency_eV": 1.72, "resistivity_times_mean_free_path_along_best_axis_1e-16_ohm_m2": 47.1, "resistivity_times_mean_free_path_along_worst_axis_1e-16_ohm_m2": 132}, "structure": {"cell": {"a": 11.75, "b": 5.408, "c": 11.55, "beta": 111.55}, "sites": [["La", "2a", 0, 0, 0], ["La", "4i", 0.1376, 0, 0.3169], ["La", "4i", 0.1475, 0, 0.6175], ["La", "4i", 0.3645, 0, 0.1499], ["Fe", "4i", 0.3706, 0, 0.8564], ["Fe", "4i", 0.4419, 0, 0.5712], ["C", "2b", 0, 0.5, 0], ["C", "4i", 0.1003, 0, 0.8325], ["C", "4i", 0.2203, 0, 0.862], ["C", "4i", 0.3913, 0, 0.3929], ["C", "4i", 0.395, 0, 0.709]], "relaxed_in": "r²SCAN", "starting_structure": "a guess, made by putting other elements into another crystal's structure, and relaxing or resizing it with learned potentials"}, "ground_state": {"method": "r²SCAN", "program": "dft", "energy_above_hull_meV_per_atom": 0, "magnetic_order": "antiferromagnetic"}, "notes_on_the_results": {"notes": ["The plasma frequency is 1.72 eV along b, 1.26 at 11° from [10−1] and 0.83 at 12° from [101], with a root mean square of 1.32. On their own k-mesh, these sums have 0.23 states per eV and atom at the Fermi level.", "The resistivity times λ is 47.1 × 10⁻¹⁶ Ω m² along b, 65.6 at 16° from a and 132 at 16° from the normal to the ab plane, with a harmonic mean of 68.1.", "In this method it has few carriers, whose number rests on a slight overlap of the bands, so these figures are only rough."]}, "run_times": {"this_property": ["r²SCAN single point with band energies, 5 runs (20 atoms, 288 k-points, spin-polarised): from 78 s (bands at 69 k-points) to 3.8 min (bands at 320 k-points) on 16 vCPUs (AMD EPYC), summing to 13 min.", "BoltzTraP2, band interpolation and Boltzmann transport, 3 runs (20 atoms): from 3 s (10 bands, 69 irreducible k-points) to 3 s (12 bands, 448 irreducible k-points) on 4 vCPUs (AMD EPYC), summing to 9 s.", "Together these used 3.5 vCPU-hours."]}}